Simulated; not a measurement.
{"formula": "Gd5As2O10F", "space_group": "P1", "property": "altermagnetism and spin splitting", "method": {"name": "r²SCAN", "program": "dft", "known_error": "Its classing of a given order agreed with a second analysis for all 137 antiferromagnets in our tests, so it is as sure as the calculated order and structure."}, "notes": ["The remaining notes are on the crystal's structure and ground state.", "The gap in r²SCAN is typically 20 to 30% too narrow, by our tests.", "r²SCAN can choose the wrong magnetic order, or give one to a crystal that really has none."], "values": {"is_altermagnet": false, "largest_spin_moment_within_a_sphere_μB": 6.87}, "structure": {"cell": {"a": 5.618, "b": 6.461, "c": 8.921, "alpha": 111.41, "beta": 91.09, "gamma": 114.12}, "sites": [["Gd", "1a", 0, 0, 0], ["Gd", "1a", 0.0186, 0.9747, 0.5749], ["Gd", "1a", 0.2643, 0.4608, 0.4115], ["Gd", "1a", 0.5121, 0.9754, 0.2873], ["Gd", "1a", 0.7685, 0.4798, 0.1593], ["As", "1a", 0.3146, 0.5704, 0.8968], ["As", "1a", 0.732, 0.402, 0.6857], ["O", "1a", 0.1366, 0.6877, 0.0429], ["O", "1a", 0.1461, 0.7423, 0.3776], ["O", "1a", 0.1924, 0.2557, 0.8648], ["O", "1a", 0.3757, 0.2196, 0.1994], ["O", "1a", 0.433, 0.2651, 0.535], ["O", "1a", 0.6113, 0.7007, 0.0469], ["O", "1a", 0.6507, 0.7416, 0.3815], ["O", "1a", 0.8805, 0.7148, 0.7069], ["O", "1a", 0.8949, 0.2222, 0.2242], ["O", "1a", 0.9052, 0.2731, 0.5437], ["F", "1a", 0.6787, 0.1109, 0.9269]], "relaxed_in": "r²SCAN", "starting_structure": "a guess, made by putting other elements into another crystal's structure, and relaxing or resizing it with learned potentials"}, "ground_state": {"method": "r²SCAN", "program": "dft", "energy_above_hull_meV_per_atom": 0, "magnetic_order": "antiferromagnetic"}, "notes_on_the_results": {"notes": ["In the calculated order, spins are opposed in all of the Gd1–Gd3 pairs at 3.57 Å and in all of the Gd4–Gd5 pairs at 3.60 Å. An element's sites are numbered as they come in the structure. The real crystal's pattern can be another.", "It isn't an altermagnet, since a translation takes one spin's atoms to the other's, which makes the two spins' bands the same at every k-point. None of the orders that were searched is one."]}}